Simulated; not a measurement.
{"series": "Reactions of W((CH3)3CN)2(N(CH3)2)2 in the gas: exchange at W–N(CH3)2", "what_changes": "the other molecule", "about": "These values are gathered from the members' own records, and the series may have further members that aren't given here. A pair of members is compared in the methods that have both. The methods disagree on it if two put it in opposite orders, each by more than any stated margin, and it's otherwise too close to tell if one is within that margin. Signs are counted likewise. A percentage is null where the mean size is within the margin. Agreement between methods doesn't show that they're right.", "quantities": [{"quantity": "the reaction's enthalpy at 298 K, in kJ/mol", "methods_and_checks": ["Single points in def2-TZVPD in PySCF, on ωB97X-D3(BJ) structures (or in a few cases ωB97X-V's) that the learned potential OrbMol-v2 proposed, with harmonic thermal terms. Each is one reaction of free molecules in the gas, which was listed by rule, and the pair may react faster in another way. Against measurements on small molecules, ωB97M-V missed three of our five marks. Its reaction enthalpies are off by 7 kJ/mol on average (8%) in 27 cases with no transition metal, which passed, and by 20 (24%) in 14 with one, which missed. Its 16 rates of abstraction are off threefold on average, which passed. Its 12 other rates are off twentyfold, and their changes between like cases by 106%, which missed. The worst are its only two of transition metals: Ti(NMe2)4 with NH3 is ten million times too slow, for no known reason, and Fe(CO)4 with H2, which changes spin, 20,000 times too fast. Its 20 activation energies are off by 7 kJ/mol (42%), which missed. In that order CCSD(T), which lacks that Ti case, is off by 6%, 16%, elevenfold, eightfold and 21%. Four more cases have no calculated rate. Nearly all the rates are of silanes and germanes, and none is of Mo, W, Ru, Rh or Ir, nor of an exchange between centres, a silylation, an addition to an oxo or a transfer of O."], "members": [{"member": "W((CH3)3CN)2(N(CH3)2)2 + Al(CH3)3 → W((CH3)3CN)2(N(CH3)2)(CH3) + Al(N(CH3)2)(CH3)2", "note": "Its own record has doubts.", "ωB97M-V": -21.7, "PW6B95-D3(BJ)": -18.6, "PBE0-D3(BJ)": -16.6, "r²SCAN-D4": -17.9}, {"member": "W((CH3)3CN)2(N(CH3)2)2 + AlH3 → WH((CH3)3CN)2(N(CH3)2) + AlH2(N(CH3)2)", "note": "Its own record has doubts.", "ωB97M-V": -39.4, "PW6B95-D3(BJ)": -34.9, "PBE0-D3(BJ)": -32.1, "r²SCAN-D4": -34.6}, {"member": "W((CH3)3CN)2(N(CH3)2)2 + BH3 → WH((CH3)3CN)2(N(CH3)2) + BH2N(CH3)2", "note": "Its own record has doubts.", "ωB97M-V": -108.7, "PW6B95-D3(BJ)": -107.3, "PBE0-D3(BJ)": -105.0, "r²SCAN-D4": -102.6}, {"member": "W((CH3)3CN)2(N(CH3)2)2 + CH3OH → W((CH3)3CN)2(N(CH3)2)(CH3O) + HN(CH3)2", "ωB97M-V": -25.9, "PW6B95-D3(BJ)": -26.0, "PBE0-D3(BJ)": -22.9, "r²SCAN-D4": -29.2}, {"member": "W((CH3)3CN)2(N(CH3)2)2 + HCOOH → W((CH3)3CN)2(N(CH3)2)(HCOO) + HN(CH3)2", "note": "Its own record has doubts.", "ωB97M-V": -37.6, "PW6B95-D3(BJ)": -39.3, "PBE0-D3(BJ)": -31.3, "r²SCAN-D4": -39.6}, {"member": "W((CH3)3CN)2(N(CH3)2)2 + HCl → W((CH3)3CN)2(N(CH3)2)Cl + HN(CH3)2", "ωB97M-V": -65.9, "PW6B95-D3(BJ)": -71.1, "PBE0-D3(BJ)": -69.3, "r²SCAN-D4": -70.5}, {"member": "W((CH3)3CN)2(N(CH3)2)2 + HI → W((CH3)3CN)2(N(CH3)2)I + HN(CH3)2", "ωB97M-V": -68.9, "PW6B95-D3(BJ)": -76.2, "PBE0-D3(BJ)": -76.3, "r²SCAN-D4": -71.7}, {"member": "W((CH3)3CN)2(N(CH3)2)2 + N2H4 → W((CH3)3CN)2(N(CH3)2)(NH2NH) + HN(CH3)2", "ωB97M-V": 3.7, "PW6B95-D3(BJ)": 3.9, "PBE0-D3(BJ)": 3.5, "r²SCAN-D4": 0.3}, {"member": "W((CH3)3CN)2(N(CH3)2)2 + Si2H6 → W((CH3)3CN)2(N(CH3)2)(SiH3) + SiH3N(CH3)2", "ωB97M-V": -12.5, "PW6B95-D3(BJ)": -5.3, "PBE0-D3(BJ)": -0.6, "r²SCAN-D4": 3.4}, {"member": "W((CH3)3CN)2(N(CH3)2)2 + Si2H6 → WH((CH3)3CN)2(N(CH3)2) + CH3N(CH3)SiH2SiH3", "ωB97M-V": 17.9, "PW6B95-D3(BJ)": 24.9, "PBE0-D3(BJ)": 26.6, "r²SCAN-D4": 30.1}, {"member": "W((CH3)3CN)2(N(CH3)2)2 + SiH2Cl2 → W((CH3)3CN)2(N(CH3)2)Cl + SiH2ClN(CH3)2", "note": "Its own record has doubts.", "ωB97M-V": -46.2, "PW6B95-D3(BJ)": -48.6, "PBE0-D3(BJ)": -47.2, "r²SCAN-D4": -47.7}, {"member": "W((CH3)3CN)2(N(CH3)2)2 + SiH4 → W((CH3)3CN)2(N(CH3)2)(SiH3) + HN(CH3)2", "note": "Its own record has doubts.", "ωB97M-V": 40.7, "PW6B95-D3(BJ)": 39.5, "PBE0-D3(BJ)": 35.2, "r²SCAN-D4": 46.6}], "agreement": {"margin": 4.0, "all methods": {"on_each_member's_sign": {"agree": 10, "disagree": 0, "too_close_to_tell": 2}, "on_each_pair's_order": {"agree": 63, "disagree": 0, "too_close_to_tell": 3}}, "PW6B95-D3(BJ) against ωB97M-V": {"on_each_member's_sign": {"agree": 11, "disagree": 0, "too_close_to_tell": 1}, "on_each_pair's_order": {"agree": 64, "disagree": 0, "too_close_to_tell": 2}, "mean_difference": 0.458, "mean_absolute_difference_as_percent_of_the_mean_size": 8.4, "mean_absolute_difference_in_changes_between_members_as_percent_of_their_mean_size": 11.1}, "PBE0-D3(BJ) against ωB97M-V": {"on_each_member's_sign": {"agree": 10, "disagree": 0, "too_close_to_tell": 2}, "on_each_pair's_order": {"agree": 64, "disagree": 0, "too_close_to_tell": 2}, "mean_difference": 2.38, "mean_absolute_difference_as_percent_of_the_mean_size": 13.0, "mean_absolute_difference_in_changes_between_members_as_percent_of_their_mean_size": 14.9}, "r²SCAN-D4 against ωB97M-V": {"on_each_member's_sign": {"agree": 10, "disagree": 0, "too_close_to_tell": 2}, "on_each_pair's_order": {"agree": 63, "disagree": 0, "too_close_to_tell": 3}, "mean_difference": 2.59, "mean_absolute_difference_as_percent_of_the_mean_size": 13.6, "mean_absolute_difference_in_changes_between_members_as_percent_of_their_mean_size": 15.9}}}, {"quantity": "the enthalpy of the fastest path's highest saddle over the free reactants at 298 K, in kJ/mol", "methods_and_checks": ["Single points in def2-TZVPD in PySCF, on ωB97X-D3(BJ) structures (or in a few cases ωB97X-V's) that the learned potential OrbMol-v2 proposed, with harmonic thermal terms. Each is one reaction of free molecules in the gas, which was listed by rule, and the pair may react faster in another way. Against measurements on small molecules, ωB97M-V missed three of our five marks. Its reaction enthalpies are off by 7 kJ/mol on average (8%) in 27 cases with no transition metal, which passed, and by 20 (24%) in 14 with one, which missed. Its 16 rates of abstraction are off threefold on average, which passed. Its 12 other rates are off twentyfold, and their changes between like cases by 106%, which missed. The worst are its only two of transition metals: Ti(NMe2)4 with NH3 is ten million times too slow, for no known reason, and Fe(CO)4 with H2, which changes spin, 20,000 times too fast. Its 20 activation energies are off by 7 kJ/mol (42%), which missed. In that order CCSD(T), which lacks that Ti case, is off by 6%, 16%, elevenfold, eightfold and 21%. Four more cases have no calculated rate. Nearly all the rates are of silanes and germanes, and none is of Mo, W, Ru, Rh or Ir, nor of an exchange between centres, a silylation, an addition to an oxo or a transfer of O."], "members": [{"member": "W((CH3)3CN)2(N(CH3)2)2 + Al(CH3)3 → W((CH3)3CN)2(N(CH3)2)(CH3) + Al(N(CH3)2)(CH3)2", "note": "Its own record has doubts.", "ωB97M-V": -31.4, "PW6B95-D3(BJ)": -33.9, "PBE0-D3(BJ)": -25.2, "r²SCAN-D4": -22.3}, {"member": "W((CH3)3CN)2(N(CH3)2)2 + AlH3 → WH((CH3)3CN)2(N(CH3)2) + AlH2(N(CH3)2)", "note": "Its own record has doubts.", "ωB97M-V": -100.0, "PW6B95-D3(BJ)": -108.5, "PBE0-D3(BJ)": -103.2, "r²SCAN-D4": -103.6}, {"member": "W((CH3)3CN)2(N(CH3)2)2 + BH3 → WH((CH3)3CN)2(N(CH3)2) + BH2N(CH3)2", "note": "Its own record has doubts.", "ωB97M-V": -98.8, "PW6B95-D3(BJ)": -101.3, "PBE0-D3(BJ)": -101.2, "r²SCAN-D4": -96.8}, {"member": "W((CH3)3CN)2(N(CH3)2)2 + CH3OH → W((CH3)3CN)2(N(CH3)2)(CH3O) + HN(CH3)2", "ωB97M-V": 1.8, "PW6B95-D3(BJ)": 6.5, "PBE0-D3(BJ)": 1.8, "r²SCAN-D4": -4.2}, {"member": "W((CH3)3CN)2(N(CH3)2)2 + HCOOH → W((CH3)3CN)2(N(CH3)2)(HCOO) + HN(CH3)2", "note": "Its own record has doubts.", "ωB97M-V": -37.7, "PW6B95-D3(BJ)": -33.6, "PBE0-D3(BJ)": -38.3, "r²SCAN-D4": -44.9}, {"member": "W((CH3)3CN)2(N(CH3)2)2 + N2H4 → W((CH3)3CN)2(N(CH3)2)(NH2NH) + HN(CH3)2", "ωB97M-V": 32.9, "PW6B95-D3(BJ)": 36.9, "PBE0-D3(BJ)": 28.3, "r²SCAN-D4": 25.3}, {"member": "W((CH3)3CN)2(N(CH3)2)2 + Si2H6 → W((CH3)3CN)2(N(CH3)2)(SiH3) + SiH3N(CH3)2", "ωB97M-V": 73.5, "PW6B95-D3(BJ)": 58.2, "PBE0-D3(BJ)": 64.4, "r²SCAN-D4": 72.5}, {"member": "W((CH3)3CN)2(N(CH3)2)2 + Si2H6 → WH((CH3)3CN)2(N(CH3)2) + CH3N(CH3)SiH2SiH3", "ωB97M-V": 39.1, "PW6B95-D3(BJ)": 27.4, "PBE0-D3(BJ)": 29.7, "r²SCAN-D4": 38.3}, {"member": "W((CH3)3CN)2(N(CH3)2)2 + SiH2Cl2 → W((CH3)3CN)2(N(CH3)2)Cl + SiH2ClN(CH3)2", "note": "Its own record has doubts.", "ωB97M-V": 0.6, "PW6B95-D3(BJ)": -7.8, "PBE0-D3(BJ)": 3.1, "r²SCAN-D4": 8.8}, {"member": "W((CH3)3CN)2(N(CH3)2)2 + SiH4 → W((CH3)3CN)2(N(CH3)2)(SiH3) + HN(CH3)2", "note": "Its own record has doubts.", "ωB97M-V": 136.3, "PBE0-D3(BJ)": 116.3, "r²SCAN-D4": 123.7}], "agreement": {"margin": 4.0, "all methods": {"on_each_member's_sign": {"agree": 8, "disagree": 2}, "on_each_pair's_order": {"agree": 41, "disagree": 2, "too_close_to_tell": 2}}, "PBE0-D3(BJ) against ωB97M-V": {"on_each_member's_sign": {"agree": 8, "disagree": 0, "too_close_to_tell": 2}, "on_each_pair's_order": {"agree": 42, "disagree": 0, "too_close_to_tell": 3}, "mean_difference": -4.06, "mean_absolute_difference_as_percent_of_the_mean_size": 10.5, "mean_absolute_difference_in_changes_between_members_as_percent_of_their_mean_size": 9.6}, "r²SCAN-D4 against ωB97M-V": {"on_each_member's_sign": {"agree": 8, "disagree": 0, "too_close_to_tell": 2}, "on_each_pair's_order": {"agree": 43, "disagree": 0, "too_close_to_tell": 2}, "mean_difference": -1.95, "mean_absolute_difference_as_percent_of_the_mean_size": 10.5, "mean_absolute_difference_in_changes_between_members_as_percent_of_their_mean_size": 9.5}, "PW6B95-D3(BJ) against ωB97M-V": {"on_each_member's_sign": {"agree": 7, "disagree": 0, "too_close_to_tell": 2}, "on_each_pair's_order": {"agree": 32, "disagree": 1, "too_close_to_tell": 3}, "mean_difference": -4.01, "mean_absolute_difference_as_percent_of_the_mean_size": 14.8, "mean_absolute_difference_in_changes_between_members_as_percent_of_their_mean_size": 12.3}}}]}